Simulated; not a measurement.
{"formula": "Gd4SiCl6", "space_group": "Pbam", "property": "orbital make-up of the electronic states", "method": {"name": "r²SCAN+rVV10, with Löwdin's projections of the states", "program": "our DFT code", "known_error": "In our tests on 61 crystals, our DFT code and VASP agreed within 0.05 eV on a centre and 1 point on a share nine times in ten, but another choice of orbitals often changes a share by 10 to 60% of itself, and typically moves a centre by 0.1 eV, or by 0.3 for an early metal's d and 0.7 for a metal's p."}, "notes": ["Our DFT code projects the states on free atoms' orbitals, made orthogonal by Löwdin's method, and our own script averages over energy, so counts and shares are approximate.", "A shell's centre is the mean energy of the middle 80% of its filled states, over all its element's atoms, and its marks are the means around their 10% and 90% points. Its count includes its share of the bonds, so a formally empty shell has one too.", "r²SCAN puts Gd's filled 4f states about 3 eV too high, and its empty ones too low.", "Energies are from the Fermi level, and states are counted down to −12 eV, or −17 for Gd 5d, Si 3p and Cl 3p. A shell may have gaps between its marks, so its centre is a mean and needn't be a level. Weight in a distant band can pull a mark far out, and the centre too.", "Densities of states are of both spins, and are converged to about 5%, except beside narrow peaks and in dips. Those at the Fermi level are averaged over about 0.1 eV, so beside a steep edge they take in its tail.", "The rest of the states lies in shells that aren't named, such as most elements' outer s, or in no orbital, as between the atoms. Most metals' empty p shells aren't projected on, so their neighbours' counts and shares take in part of that weight.", "The d shell of Gd is wide enough to take in part of the neighbours' states, so its weight in the filled states and at the Fermi level can be too high.", "These states are calculated without spin–orbit coupling, which would split Gd 4f.", "The remaining notes are on the crystal's structure and ground state.", "Without a U, r²SCAN+rVV10 can turn an insulating oxide or halide with moments into a metal."], "caution": "The crystal's structure or ground state is in some doubt; see the notes after the results.", "structure": {"cell": {"a": 12.684, "b": 13.455, "c": 3.986}, "sites": [["Gd", "4g", 0.1158, 0.1697, 0], ["Gd", "4h", 0.1288, 0.9218, 0.5], ["Si", "2a", 0, 0, 0], ["Cl", "4g", 0.2341, 0.3467, 0], ["Cl", "4h", -0.0053, 0.2562, 0.5], ["Cl", "4h", 0.2497, 0.1016, 0.5]], "relaxed_in": "r²SCAN+rVV10", "starting_structure": "a guess, made by putting other elements into another crystal's structure, and relaxing or resizing it with learned potentials"}, "values": {"filled_shells": {"Gd 5d": {"electrons_per_atom": 1.8, "centre_eV": -3.42, "lower_mark_eV": -6.7, "upper_mark_eV": -0.2}, "Gd 4f": {"electrons_per_atom": 7.1, "centre_eV": -6.02, "lower_mark_eV": -6.4, "upper_mark_eV": -5.6}, "Si 3p": {"electrons_per_atom": 3.1, "centre_eV": -2.04, "lower_mark_eV": -3.1, "upper_mark_eV": -1.5}, "Cl 3p": {"electrons_per_atom": 5.4, "centre_eV": -5.69, "lower_mark_eV": -6.5, "upper_mark_eV": -5.0}}, "states_at_the_fermi_level_per_eV_per_atom": 0.24, "mean_states_per_eV_per_atom_in_ranges_from_the_fermi_level": {"−1.5 to 0 eV": 0.16, "−0.3 to 0 eV": 0.44, "0 to 0.3 eV": 0.19, "0 to 1.5 eV": 1.87}, "shares_at_the_fermi_level_percent": {"Gd 5d": 80, "Gd 4f": 8, "Cl 3p": 6, "Si 3p": 2, "the rest": 4}, "states_at_the_fermi_level_per_eV_per_atom_of_its_element": {"Gd 5d": 0.52, "Gd 4f": 0.054, "Si 3p": 0.048, "Cl 3p": 0.027}}, "ground_state": {"method": "r²SCAN+rVV10", "program": "our DFT code", "energy_above_hull_meV_per_atom": 12, "magnetic_order": "antiferromagnetic"}, "notes_on_the_results": {"notes": ["Within 1.5 eV of the Fermi level the density of states, per eV and atom and averaged over about 0.1 eV, is highest (5.11) at +1.30 eV. It stays above half of that from +1.18 to +1.43 eV. Unaveraged, it is under 0.002, as in a gap or a very light band, from about −0.91 to −0.46 eV.", "The remaining notes are on the crystal's structure and ground state.", "In its magnetic order, a distortion shifts atoms by up to 0.02 Å, which is averaged out in the structure that is given.", "r²SCAN+rVV10 can choose the wrong magnetic order in a metal."]}, "run_times": {"this_property": ["Our DFT code, r²SCAN+rVV10 single point with density of states (44 atoms, 45 k-points, 270-point k-mesh for the density of states, spin-polarised): 24 min on 16 vCPUs (Intel Xeon)."]}}